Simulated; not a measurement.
{"formula": "Ti5NbRh4", "space_group": "P4/mmm", "property": "orbital make-up of the electronic states", "method": {"name": "r²SCAN, with Löwdin's projections of the states", "program": "our DFT code", "known_error": "In our tests on 61 crystals, our DFT code and VASP agreed within 0.05 eV on a centre and 1 point on a share nine times in ten, but another choice of orbitals often changes a share by 10 to 60% of itself, and typically moves a centre by 0.1 eV, or by 0.3 for an early metal's d and 0.7 for a metal's p."}, "notes": ["Our DFT code projects the states on free atoms' orbitals, made orthogonal by Löwdin's method, and our own script averages over energy, so counts and shares are approximate.", "A shell's centre is the mean energy of the middle 80% of its filled states, over all its element's atoms, and its marks are the means around their 10% and 90% points. Its count includes its share of the bonds, so a formally empty shell has one too.", "Energies are from the Fermi level, and states are counted down to −12 eV, or −17 for Ti 3d and Nb 4d. A shell may have gaps between its marks, so its centre is a mean and needn't be a level. Weight in a distant band can pull a mark far out, and the centre too.", "Densities of states are of both spins, and are converged to about 5%, except beside narrow peaks and in dips. Those at the Fermi level are averaged over about 0.1 eV, so beside a steep edge they take in its tail.", "The rest of the states lies in shells that aren't named, such as most elements' outer s, or in no orbital, as between the atoms. Most metals' empty p shells aren't projected on, so their neighbours' counts and shares take in part of that weight."], "values": {"filled_shells": {"Ti 3d": {"electrons_per_atom": 2.8, "centre_eV": -2.41, "lower_mark_eV": -4.7, "upper_mark_eV": -0.3}, "Nb 4d": {"electrons_per_atom": 4.5, "centre_eV": -1.73, "lower_mark_eV": -3.4, "upper_mark_eV": -0.4}, "Rh 4d": {"electrons_per_atom": 8.3, "centre_eV": -3.54, "lower_mark_eV": -4.9, "upper_mark_eV": -1.9}}, "states_at_the_fermi_level_per_eV_per_atom": 0.95, "mean_states_per_eV_per_atom_in_ranges_from_the_fermi_level": {"−1.5 to 0 eV": 0.68, "−0.3 to 0 eV": 0.9, "0 to 0.3 eV": 1.12, "0 to 1.5 eV": 1.52}, "shares_at_the_fermi_level_percent": {"Ti 3d": 55, "Rh 4d": 24, "Nb 4d": 10, "the rest": 11}, "states_at_the_fermi_level_per_eV_per_atom_of_its_element": {"Ti 3d": 1.04, "Nb 4d": 0.91, "Rh 4d": 0.58}}, "structure": {"cell": {"a": 3.138, "c": 15.463}, "sites": [["Ti", "1a", 0, 0, 0], ["Ti", "2g", 0, 0, 0.1946], ["Ti", "2g", 0, 0, 0.3926], ["Nb", "1d", 0.5, 0.5, 0.5], ["Rh", "2h", 0.5, 0.5, 0.0968], ["Rh", "2h", 0.5, 0.5, 0.2886]], "relaxed_in": "r²SCAN", "starting_structure": "a guess, made by putting other elements into a known structure and scaling its cell"}, "ground_state": {"method": "r²SCAN", "program": "our DFT code", "energy_above_hull_meV_per_atom": 50, "magnetic_order": "none"}, "notes_on_the_results": {"notes": ["Within 1.5 eV of the Fermi level the density of states, per eV and atom and averaged over about 0.1 eV, is highest (1.97) at +1.05 eV. Within 1.5 eV of the Fermi level it is lowest (0.52) at −1.05 eV."]}, "run_times": {"this_property": ["Our DFT code, r²SCAN single point with density of states (10 atoms, 363 k-points, 2,205-point k-mesh for the density of states): 17 s on 16 vCPUs (AMD EPYC)."]}}